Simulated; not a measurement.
{"reaction": "VOCl3 + H2 → VH(OH)Cl3", "what": "Addition in the gas: the H–H bond of H2 adds across V=O, with H going to V.", "about": "One reaction of two uncharged molecules in the gas. The first is a precursor for atomic layer or chemical vapour deposition, a fragment of one or the product of its earlier exchanges, and the other a co-reactant, etchant, by-product or radical that it may meet. Such reactions run where doses overlap, and are only analogues of those on a surface. The reaction was listed by rule, so the same pair may react faster in another way, and its molecules may never have been made. Each is taken as a monomer, though some, such as BH3 and many of Al's, dimerise. Formulas show which atoms are joined, and no multiple bonds.", "method": {"program": "PySCF 2.15.1, in Gaussian basis sets with density fitting. Elements beyond Kr have scalar-relativistic core potentials, and lighter ones no relativity.", "search": "The learned potential OrbMol-v2 searched each molecule's shapes, conformers and spins. It sought the path from random guesses with the bonds half made, and by drawing the free molecules together, and followed each saddle down on both sides. Isomers of one complex are taken to interconvert freely.", "structures": "The lowest few forms of each molecule and the lowest path's saddles were relaxed in ωB97X-D3(BJ), in def2-TZVP with def2-SVP on C and H. So were that path's intermediates, and the reactants' complex and the deepest one where the potential binds them by over 34 kJ/mol, in one whole spin. That functional also gave the harmonic vibrations (by finite differences), the dipoles, the Mayer bond orders and the Hirshfeld charges, whose free atoms are spherical, spin-restricted Hartree–Fock ones.", "energies": "Single points on those structures in def2-TZVPD, with no counterpoise correction. ωB97M-V is the main method, and each molecule has the spin that is lowest in it. Open shells are unrestricted, and so is a singlet saddle, pair's complex or molecule with a partly filled d shell, where ωB97X-D3(BJ) finds that lower. Those states were tested for stability only in that functional, from which the others start. The d⁰ molecules of Cr, Ru and Os were tested too, unless a doubt says otherwise, but are taken as open shells only where all four functionals prefer that by 8 kJ/mol or more, since exact exchange favours it. Other singlet molecules are restricted and untested. r²SCAN has no exact exchange, and usually puts barriers too low. Spin–orbit coupling is left out, but for the levels of free O, OH and halogen atoms, which are from separate first-order PBE0 runs in our DFT code.", "CCSD(T)": "On restricted Hartree–Fock orbitals with a frozen core, in def2-TZVPP, plus MP2's change on going to def2-QZVPP. It isn't extrapolated to a complete basis. Transition metals' outer s and p shells, and the d shells of Ga to Br and In to I, are correlated in these valence bases with no counterpoise correction, which overbinds their saddles and complexes (by up to 26 kJ/mol, or 39%, in a few tests in MP2).", "thermal_terms": "Ideal gases at 1 bar, of rigid rotors with unscaled harmonic vibrations, each in one conformer. The entropy of modes under about 100 cm⁻¹ is damped by Grimme's formula. All the methods share these terms.", "rates": "Transition-state theory from the free reactants over each saddle, with Eckart's tunnelling. That is in series with their meeting, as hard spheres 5 Å across, and with the products' parting, by detailed balance with such a meeting (or for a single product, with its falling apart at kT/h). They're forward rates, in the limit of high pressure, with any complex in a steady state. An error of 10 kJ/mol changes one eightfold at 300 °C. The shared entropies' error can be tenfold too, and isn't in the spread."}, "known_errors": ["Against measurements on small molecules, ωB97M-V missed three of our five marks. Its reaction enthalpies are off by 7 kJ/mol on average (8%) in 27 cases with no transition metal, which passed, and by 20 (24%) in 14 with one, which missed. Its 16 rates of abstraction are off threefold on average, which passed. Its 12 other rates are off twentyfold, and their changes between like cases by 106%, which missed. The worst are its only two of transition metals: Ti(NMe2)4 with NH3 is ten million times too slow, for no known reason, and Fe(CO)4 with H2, which changes spin, 20,000 times too fast. Its 20 activation energies are off by 7 kJ/mol (42%), which missed. In that order CCSD(T), which lacks that Ti case, is off by 6%, 16%, elevenfold, eightfold and 21%. Four more cases have no calculated rate. Nearly all the rates are of silanes and germanes, and none is of Mo, W, Ru, Rh or Ir, nor of an exchange between centres, a silylation, an addition to an oxo or a transfer of O.", "In 47 random cases with a rate, most of them small, a separate search from other random starts gave one over ten times higher in 1 (2%), by 300,000 times, and over ten times lower in 2.", "DFT refines only the potential's lowest saddle for a stage, unless that fails. "], "molecules": {"VOCl3": {"spin": "singlet", "charges_e": ["V +0.45"], "dipole_D": 0.34, "symmetry_number": 3}, "H2": {"spin": "singlet", "reacting_bonds": ["H–H 0.76 Å, order 1.00"], "dipole_D": 0.0, "symmetry_number": 2}, "VH(OH)Cl3": {"spin": "singlet", "reacting_bonds": ["V–H 1.54 Å, order 0.86", "H–O 0.97 Å, order 0.91"], "charges_e": ["V +0.39"], "dipole_D": 2.04, "symmetry_number": 1}}, "the_parted_bond_in_the_product": "H–H 3.15 Å, order 0.00", "reaction_enthalpy_at_298_K_kJ_mol": {"ωB97M-V": 96.5, "PW6B95-D3(BJ)": 103.4, "PBE0-D3(BJ)": 96.6, "r²SCAN-D4": 117.5, "CCSD(T)": 117.2, "range": "21.0 kJ/mol, 20% of their mean size", "signs": "agree"}, "of_which_zero_point_kJ_mol": 19.3, "reaction_entropy_at_298_K_J_mol_K": -102.3, "ωB97M-V_reaction_free_energy_at_1_bar_kJ_mol": {"100 °C": 134.8, "200 °C": 145.3, "300 °C": 155.9, "400 °C": 166.4}, "paths": [{"whole_spin": "singlet", "tries": 192, "path": "The lowest found. A lower one may exist.", "stages": [{"saddle_between": "the reactants' complex and the product, by descents in DFT", "imaginary_mode_cm-1": "1635i", "enthalpy_over_the_free_reactants_at_298_K_kJ_mol": {"ωB97M-V": 196.1, "PW6B95-D3(BJ)": 193.2, "PBE0-D3(BJ)": 181.1, "r²SCAN-D4": 184.5, "CCSD(T)": 201.0, "range": "19.9 kJ/mol, 10% of their mean size", "signs": "agree"}, "of_which_zero_point_kJ_mol": 11.2, "entropy_at_298_K_J_mol_K": -114.6, "parting": ["H–H 1.18 Å, order 0.24"], "forming": ["V–H 1.69 Å, order 0.70", "H–O 1.19 Å, order 0.48"], "other_bonds_between_the_two": ["V–H 1.75 Å, order 0.25"], "charge_on_the_first_reactants_atoms_e": -0.14, "structure_Å": "V 0.00 0.00 0.00; Cl 0.50 0.09 2.10; Cl 2.05 0.11 -0.71; Cl -1.55 1.52 0.08; O -0.66 -1.38 -0.56; H -0.19 0.43 -1.62; H -0.59 -0.67 -1.51"}]}], "rates": {"°C": [100, 200, 300, 400], "log10_rate_constant_cm3_per_molecule_and_s": {"ωB97M-V": [-38.8, -33.4, -29.7, -27.1], "PW6B95-D3(BJ)": [-38.4, -33.1, -29.5, -26.9], "PBE0-D3(BJ)": [-36.8, -31.7, -28.4, -25.9], "r²SCAN-D4": [-37.3, -32.1, -28.7, -26.2], "CCSD(T)": [-39.6, -33.9, -30.2, -27.5], "range": [2.8, 2.2, 1.8, 1.6]}, "ωB97M-V_log10_chance_per_collision": [-30.0, -24.6, -21.0, -18.4], "ωB97M-V_limited_at_300_°C_by": "a saddle", "ωB97M-V_tunnelling_factor_at_the_highest_saddle": [11.0, 3.5, 2.2, 1.8]}, "doubts": ["A single product has to lose its energy in collisions, so at a reactor's low pressure the rate can be far lower, or the product may fall apart in another way."], "run_times": ["search over shapes, conformers and spins, with the learned potential OrbMol-v2, 3 runs (2 to 7 atoms): 12 to 23 s each on 4 vCPUs (AMD EPYC, Intel Xeon).", "ωB97X-D3(BJ) relaxations and vibrations, and single points in four functionals, in PySCF, 2 runs (5 to 7 atoms): 162 to 311 s each on 8 vCPUs (AMD EPYC).", "ωB97X-D3(BJ) relaxations and vibrations, and single points in four functionals, in PySCF (2 atoms): 8 s on 4 vCPUs (AMD EPYC).", "search for a reaction's path, with the learned potential OrbMol-v2, 2 runs (7 atoms): 86 to 221 s each on 16 vCPUs (AMD EPYC, Intel Xeon).", "ωB97X-D3(BJ) saddle search and vibrations, and single points in four functionals, in PySCF (7 atoms): 772 s on 8 vCPUs (AMD EPYC).", "CCSD(T) in a triple-zeta basis, and MP2 in that and a quadruple-zeta one, in PySCF, 3 runs (5 to 7 atoms): 396 to 704 s each on 8 vCPUs (AMD EPYC, Intel Xeon).", "CCSD(T) in a triple-zeta basis, and MP2 in that and a quadruple-zeta one, in PySCF (2 atoms): 4 s on 4 vCPUs (AMD EPYC)."]}